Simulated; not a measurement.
{"reaction": "Mo(CH2CHCH2)Cp(CO)2 + HN(CH3)2 → Mo(N(CH3)2)Cp(CO)2 + CH3CHCH2", "what": "Protolysis in the gas: the N(CH3)2 of HN(CH3)2 takes the place of CH2CHCH2 on Mo, and that leaves with its H.", "abbreviations": {"Cp": "cyclopentadienyl, C5H5", "CH2CHCH2": "allyl"}, "about": "One reaction of two uncharged molecules in the gas. The first is a precursor for atomic layer or chemical vapour deposition, a fragment of one or the product of its earlier exchanges, and the other a co-reactant, etchant, by-product or radical that it may meet. Such reactions run where doses overlap, and are only analogues of those on a surface. The reaction was listed by rule, so the same pair may react faster in another way, and its molecules may never have been made. Each is taken as a monomer, though some, such as BH3 and many of Al's, dimerise. Formulas show which atoms are joined, and no multiple bonds.", "method": {"program": "PySCF 2.15.1, in Gaussian basis sets with density fitting. Elements beyond Kr have scalar-relativistic core potentials, and lighter ones no relativity.", "search": "The learned potential OrbMol-v2 searched each molecule's shapes, conformers and spins. It sought the path from random guesses with the bonds half made, and by drawing the free molecules together, and followed each saddle down on both sides. Isomers of one complex are taken to interconvert freely.", "structures": "The lowest few forms of each molecule and the lowest path's saddles were relaxed in ωB97X-D3(BJ), in def2-TZVP with def2-SVP on C and H. So were that path's intermediates, and the reactants' complex and the deepest one where the potential binds them by over 34 kJ/mol, in one whole spin. That functional also gave the harmonic vibrations (by finite differences), the dipoles, the Mayer bond orders and the Hirshfeld charges, whose free atoms are spherical, spin-restricted Hartree–Fock ones.", "energies": "Single points on those structures in def2-TZVPD, with no counterpoise correction. ωB97M-V is the main method, and each molecule has the spin that is lowest in it. Open shells are unrestricted, and so is a singlet saddle, pair's complex or molecule with a partly filled d shell, where ωB97X-D3(BJ) finds that lower. Those states were tested for stability only in that functional, from which the others start. The d⁰ molecules of Cr, Ru and Os were tested too, unless a doubt says otherwise, but are taken as open shells only where all four functionals prefer that by 8 kJ/mol or more, since exact exchange favours it. Other singlet molecules are restricted and untested. r²SCAN has no exact exchange, and usually puts barriers too low. Spin–orbit coupling is left out, but for the levels of free O, OH and halogen atoms, which are from separate first-order PBE0 runs in our DFT code.", "thermal_terms": "Ideal gases at 1 bar, of rigid rotors with unscaled harmonic vibrations, each in one conformer. The entropy of modes under about 100 cm⁻¹ is damped by Grimme's formula. All the methods share these terms.", "rates": "Transition-state theory from the free reactants over each saddle, with Eckart's tunnelling. That is in series with their meeting, as hard spheres 5 Å across, and with the products' parting, by detailed balance with such a meeting (or for a single product, with its falling apart at kT/h). They're forward rates, in the limit of high pressure, with any complex in a steady state. An error of 10 kJ/mol changes one eightfold at 300 °C. The shared entropies' error can be tenfold too, and isn't in the spread."}, "known_errors": ["Against measurements on small molecules, ωB97M-V missed three of our five marks. Its reaction enthalpies are off by 7 kJ/mol on average (8%) in 27 cases with no transition metal, which passed, and by 20 (24%) in 14 with one, which missed. Its 16 rates of abstraction are off threefold on average, which passed. Its 12 other rates are off twentyfold, and their changes between like cases by 106%, which missed. The worst are its only two of transition metals: Ti(NMe2)4 with NH3 is ten million times too slow, for no known reason, and Fe(CO)4 with H2, which changes spin, 20,000 times too fast. Its 20 activation energies are off by 7 kJ/mol (42%), which missed. In that order CCSD(T), which lacks that Ti case, is off by 6%, 16%, elevenfold, eightfold and 21%. Four more cases have no calculated rate. Nearly all the rates are of silanes and germanes, and none is of Mo, W, Ru, Rh or Ir, nor of an exchange between centres, a silylation, an addition to an oxo or a transfer of O.", "In 47 random cases with a rate, most of them small, a separate search from other random starts gave one over ten times higher in 1 (2%), by 300,000 times, and over ten times lower in 2.", "DFT refines only the potential's lowest saddle for a stage, unless that fails. "], "molecules": {"Mo(CH2CHCH2)Cp(CO)2": {"spin": "singlet", "reacting_bonds": ["Mo–C 2.20 Å, order 0.59; summed over that group's 3 donor atoms, 1.98"], "charges_e": ["Mo +0.38"], "dipole_D": 3.95, "symmetry_number": 1}, "HN(CH3)2": {"spin": "singlet", "reacting_bonds": ["H–N 1.01 Å, order 0.98"], "dipole_D": 1.07, "symmetry_number": 1}, "Mo(N(CH3)2)Cp(CO)2": {"spin": "singlet", "reacting_bonds": ["Mo–N 1.95 Å, order 0.90"], "charges_e": ["Mo +0.40"], "dipole_D": 3.92, "symmetry_number": 1}, "CH3CHCH2": {"spin": "singlet", "reacting_bonds": ["H–C 1.10 Å, order 0.96"], "dipole_D": 0.39, "symmetry_number": 1}}, "reaction_enthalpy_at_298_K_kJ_mol": {"ωB97M-V": 43.6, "PW6B95-D3(BJ)": 42.8, "PBE0-D3(BJ)": 49.2, "r²SCAN-D4": 32.9, "range": "16.3 kJ/mol, 39% of their mean size", "signs": "agree"}, "of_which_zero_point_kJ_mol": -6.5, "reaction_entropy_at_298_K_J_mol_K": 17.9, "ωB97M-V_reaction_free_energy_at_1_bar_kJ_mol": {"100 °C": 37.1, "200 °C": 35.6, "300 °C": 34.1, "400 °C": 32.6}, "paths": [{"whole_spin": "singlet", "tries": 288, "path": "The lowest that one search found. A lower one may exist.", "another_search": "Those tries were in two searches, and the other's path is 0.1 powers of ten slower at 300 °C in ωB97M-V.", "stages": [{"saddle_between": "the reactants' complex and the products' complex, by descents on the potential, whose saddle is like this one", "imaginary_mode_cm-1": "1065i", "enthalpy_over_the_free_reactants_at_298_K_kJ_mol": {"ωB97M-V": 109.1, "PW6B95-D3(BJ)": 105.9, "PBE0-D3(BJ)": 95.8, "r²SCAN-D4": 76.4, "range": "32.7 kJ/mol, 34% of their mean size", "signs": "agree"}, "of_which_zero_point_kJ_mol": -9.6, "entropy_at_298_K_J_mol_K": -181.3, "parting": ["Mo–C 2.48 Å, order 0.56; summed over that group's 3 donor atoms, 0.83", "H–N 1.41 Å, order 0.25"], "forming": ["Mo–N 2.16 Å, order 0.59", "H–C 1.27 Å, order 0.71"], "charge_on_the_first_reactants_atoms_e": 0.03, "structure_Å": "Mo 0.00 0.00 0.00; C -0.56 2.38 -0.39; H -0.54 2.53 -1.47; H -1.56 2.39 0.06; C 0.52 2.85 0.36; H 0.40 2.90 1.45; C 1.81 3.12 -0.19; H 2.55 3.55 0.49; H 1.81 3.58 -1.19; C -0.70 0.58 2.23; H -0.98 1.59 2.53; C 0.62 0.03 2.29; H 1.51 0.53 2.68; C 0.55 -1.30 1.81; H 1.37 -2.02 1.76; C -0.82 -1.57 1.43; H -1.22 -2.51 1.07; C -1.58 -0.39 1.71; H -2.65 -0.27 1.55; C -1.41 0.01 -1.32; O -2.30 -0.03 -2.05; C 0.52 -1.53 -1.12; O 0.82 -2.42 -1.78; C 1.99 0.66 -2.38; H 2.13 -0.33 -2.85; H 1.08 1.11 -2.79; H 2.85 1.29 -2.66; N 1.87 0.57 -0.92; H 2.04 1.91 -0.50; C 3.07 -0.04 -0.36; H 3.99 0.46 -0.73; H 3.16 -1.11 -0.62; H 3.06 0.04 0.74"}]}], "rates": {"°C": [100, 200, 300, 400], "log10_rate_constant_cm3_per_molecule_and_s": {"ωB97M-V": [-30.8, -27.6, -25.4, -23.8], "PW6B95-D3(BJ)": [-30.4, -27.2, -25.1, -23.5], "PBE0-D3(BJ)": [-29.0, -26.1, -24.2, -22.7], "r²SCAN-D4": [-26.3, -24.0, -22.4, -21.2], "range": [4.5, 3.6, 3.0, 2.6]}, "ωB97M-V_log10_chance_per_collision": [-21.4, -18.2, -16.0, -14.5], "ωB97M-V_limited_at_300_°C_by": "a saddle", "ωB97M-V_tunnelling_factor_at_the_highest_saddle": [2.2, 1.6, 1.4, 1.3]}, "run_times": ["search over shapes, conformers and spins, with the learned potential OrbMol-v2, 4 runs (9 to 24 atoms): 25 to 376 s each on 4 vCPUs (AMD EPYC).", "ωB97X-D3(BJ) relaxations and vibrations, and single points in four functionals, in PySCF (23 atoms): 2,942 s on 8 vCPUs (Intel Xeon).", "ωB97X-D3(BJ) relaxations and vibrations, and single points in four functionals, in PySCF, 2 runs (9 to 10 atoms): 95 to 117 s each on 4 vCPUs (AMD EPYC).", "ωB97X-D3(BJ) relaxations and vibrations, and single points in four functionals, in PySCF (24 atoms): 7,088 s on 16 vCPUs (AMD EPYC).", "search for a reaction's path, with the learned potential OrbMol-v2, 3 runs (33 atoms): 1,531 to 2,988 s each on 16 vCPUs (AMD EPYC, Intel Xeon).", "ωB97X-D3(BJ) saddle search and vibrations, and single points in four functionals, in PySCF, 2 runs (33 atoms): 6,546 to 6,638 s each on 16 vCPUs (AMD EPYC, Intel Xeon)."]}